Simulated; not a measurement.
{"what": "One Ar atom of 15 eV hits bare Si₀.₅Ge₀.₅(100), with buckled dimers (p(2×2)), along the normal, as an ion from a plasma would", "aimed_at": "a point 0.1 Å from the highest Si atom", "series": "Other records change one of the energy, the projectile, the angle, the aim and the surface.", "method": "Born–Oppenheimer dynamics on r²SCAN forces from plane-wave PAW DFT in VASP, at a cutoff of 400 eV, with the PAW files Si_GW, Ge_d, H_GW and Ar_GW, the Γ point, Gaussian smearing of 0.08 eV and no dipole correction. Our script moved the atoms by velocity Verlet, with a varying time step. The slab was relaxed in r²SCAN, to forces of 0.04 eV/Å, and starts at rest, with no thermal or zero-point motion. The Ar arrives as a neutral atom with 15 eV far from the surface, and stands for an ion that has been neutralised on its way in. The atoms at the slab's back are on weak springs, with friction and a mass of at least 16 daltons, so that they take up the shock as a deep solid would. Atoms over 6.3 Å to the side of the first contact have a weaker friction, which takes up what would have spread sideways, unless the projectile has touched them or they're off their sites. Spin-polarised states are tried as atoms come loose. They're also tried every 70 steps while a bond is broken. If a trial's state is lower, and the atom or group that gains the moment is loose, that gets the difference back as motion, having been pulled back by too high a state. Otherwise the difference is lost. Whatever comes clear of the slab is taken out of the cell, and its energy is corrected for the rest of its way by calculating it and the slab apart. The run ends 60 fs after the last atom had 1 eV or was on its way out, or at a limit of time or steps. It goes on for up to 510 fs after the hardest collision while a halogen, or a projectile heavier than He, is driven in and most of the energy is potential, since it may then rebound. If a bond has changed, an atom other than H is over 2 Å from its place, or the slab has gained or lost an atom, it's then relaxed with its back held, which is a sudden quench.", "surface": "The slab was cut from the bulk crystal, with 7 atomic layers and an H-capped back. The lowest 2 layers and their H are held. The alloy is one random arrangement, with each layer half Ge and every dimer Si–Ge, whereas Ge gathers at a real face. For this impact it was repeated sideways, to 2 times the area. The cell is Ge₅₆Si₅₆H₃₂, over 245 Å², and 9.5 Å thick. Here only 64 atoms count as its back, and the rest are free.", "known_errors": "This is one trajectory, and no yield or mean. The first collision changes smoothly with the aim and the energy, but what leaves and what damage stays can change wholly with a shift of a few tenths of an Å, as a real surface's vibrations would bring. The surface is undamaged, where one under a plasma is soon disordered. The electrons stay in their ground state, so an ion's neutralisation energy and any heating of the electrons are left out. Along the part of its path that lies no more than 1 Å outside the slab, Lindhard and Scharff's formula puts the projectile's loss to them at 0.4 eV (3% of its energy), which is only a rough guide for so slow an atom. The usual cells' sizes and frictions were tested with the learned potential NEP89 and a ZBL repulsion, on 780 impacts of Ar at 25 to 75 eV on 13 surfaces, against cells of about 800 to 1,500 atoms, which for the amorphous ones were wider but no deeper. The projectile's fate was the same in 97%, and the energy that it kept differed by a mean 0.4% of the impact's. Where either cell lost an atom off its top, both lost as many in about 70%. The counts of broken bonds differed by 28% of their mean. This sort of impact hasn't been checked against measurements.", "depths": "Depths count down from the host's top, which is the highest atom of its own elements in the slab at rest, outside any loose molecule, and are negative above that. Bonds are judged by distance.", "first_atoms_near_the_line_of_flight_in_r²SCAN": [{"atom": "Si", "depth_Å": 0.92, "off_the_line_by_Å": 0.1, "bonded_to": "3 Ge", "its_shortest_bond_Å": 2.34, "Bader_charge_e": 0.25}, {"atom": "Ge", "depth_Å": 3.13, "off_the_line_by_Å": 1.97, "bonded_to": "2 Ge and 2 Si", "its_shortest_bond_Å": 2.39, "Bader_charge_e": -0.26}, {"atom": "Ge", "depth_Å": 4.58, "off_the_line_by_Å": 0.99, "bonded_to": "1 Ge and 3 Si", "its_shortest_bond_Å": 2.37, "Bader_charge_e": -0.37}, {"atom": "Si", "depth_Å": 5.85, "off_the_line_by_Å": 1.08, "bonded_to": "2 Ge and 2 Si", "its_shortest_bond_Å": 2.36, "Bader_charge_e": 0.24}], "outcome_in_r²SCAN": "The Ar is reflected, and keeps 1.98 eV (13.2% of its energy). Nothing else leaves within 508 fs. Once relaxed, atoms of the slab that have moved by over 1 Å: 1 Ge and 1 Si (the deepest began 1.7 Å beneath the host's top). The furthest move is 2.03 Å. Bonds between its remaining atoms that are broken: 2 Ge–Si and 1 Ge–Ge. New ones: 2 Ge–Si, 1 Si–Si and 1 Ge–Ge (2.39 to 2.81 Å).", "the_trajectory_in_r²SCAN": {"fs": 508, "steps": 186, "the_projectile's_greatest_depth_Å": -0.28, "its_closest_approaches_Å": {"Ge": 2.54, "Si": 1.64}, "falls_to_a_lower_electronic_state": ["0.10 eV at 163 fs"], "what_came_clear": [{"what": "Ar", "through": "the top", "clear_after_fs": 253, "kinetic_energy_far_away_eV": 1.98, "degrees_from_the_normal": 35, "turned_by_degrees": 145, "cost_of_the_rest_of_its_way_when_taken_out_eV": 0.01}], "greatest_kinetic_energy_of_one_of_the_slab's_atoms_eV": {"Si": {"in_the_trajectory": 8.85, "from_a_head-on_collision_of_two_free_atoms": 14.54}, "Ge": {"in_the_trajectory": 3.95, "from_a_head-on_collision_of_two_free_atoms": 13.74}}, "where_the_energy_is_at_the_end_eV": {"the_motion_of_all_that_left": 1.98, "the_motion_of_all_that_stayed": 4.8, "potential_energy": 5.23, "taken_up_by_friction": 3.08, "lost_in_changes_of_electronic_state": 0.09, "lost_by_the_total's_error": -0.18}, "some_steps": {"columns": ["fs", "the projectile's depth, Å", "its kinetic energy, eV", "its nearest atom, Å", "the slab's kinetic energy, eV", "the potential energy, eV"], "rows": [[1.3, -3.04, 15.02, "Ge 3.89", 0.0, -0.02], [8.9, -2.39, 14.94, "Si 3.31", 0.0, 0.07], [16.6, -1.74, 14.43, "Si 2.67", 0.0, 0.6], [24.6, -1.09, 12.39, "Si 2.04", 0.07, 2.57], [34.1, -0.49, 3.9, "Si 1.64", 3.2, 8.0], [36.2, -0.42, 2.39, "Si 1.68", 5.21, 7.46], [61.9, -0.34, 1.5, "Ge 2.72", 4.07, 9.51], [84.9, -0.57, 1.85, "Ge 3.06", 6.9, 6.34], [126.9, -1.18, 2.11, "Ge 3.37", 3.25, 9.57], [168.9, -1.89, 1.77, "Ge 2.90", 2.92, 9.87], [210.9, -2.83, 1.92, "Ge 3.38", 3.35, 8.97], [252.9, -3.89, 1.99, "Ge 4.31", 3.87, 8.1], [294.9, null, null, null, 3.11, 8.63], [504.6, null, null, null, 4.77, 5.29]]}}, "the_hardest_collision": {"about": "The step with the greatest force on the projectile, before anything had left. Its potential energy counts from the slab at rest and the projectile far away, and is a single point in each method on r²SCAN's structures. ", "fs": 34.1, "depth_Å": -0.49, "nearest_atom": "Si", "distance_Å": 1.64, "r²SCAN_force_eV_per_Å": 24.8, "the_projectile's_kinetic_energy_eV": 3.9, "potential_energy_eV": {"r²SCAN": 8.0, "r²SCAN+rVV10": 7.86, "PBEsol": 7.57, "RPBE": 8.52}, "the_methods'_spread": "0.95 eV, which is 6% of the impact's energy"}, "afterwards": {"about": "The slab was relaxed in r²SCAN to forces of 0.05 eV/Å, which can leave a few tenths of an eV of strain. The lasting energy is that of this slab, and of each atom or group that was taken out, relaxed and at rest, over the untouched slab's and the free projectile's. The other methods' are single points on r²SCAN's structures. One k-point couples the damage to its periodic images, so each method's value includes +0.55 eV, by which a shifted 2×2 mesh changes r²SCAN's on the same structures.", "lasting_energy_eV (negative is downhill)": {"r²SCAN": 2.09, "r²SCAN+rVV10": 2.02, "PBEsol": 1.63, "RPBE": 2.16}, "methods_on_its_sign": "they agree", "starting_places_with_no_like_atom_within_1_Å": "1 Ge and 1 Si", "the_furthest_moves_of_over_1_Å": ["Ge from -0.86 -2.14 -1.72 to 0.95 -1.96 -0.79", "Si from -0.09 -0.03 -0.92 to -1.13 -0.88 -0.91"]}, "starting_structure": {"about": "36 atoms at and beneath the first contact, relaxed in r²SCAN. All places are in Cartesian Å, with x and y from the aim, and z from the host's top. The line of flight crosses x = y = 0 at z = -0.92.", "cell": [[11.067, 11.067, 0.0], [-11.067, 11.067, 0.0], [0.0, 0.0, 23.5]], "r²SCAN_gap_on_these_k-points_eV": 0.59, "atoms": ["Ge -2.56 -3.03 0.00", "Ge 3.64 -4.28 -0.01", "Ge 3.01 2.54 -0.06", "Ge -1.90 1.37 -0.07", "Si -0.09 -0.03 -0.92", "Si -4.35 -1.63 -0.95", "Si 1.18 3.90 -0.97", "Ge 4.56 -2.44 -1.45", "Ge -3.45 -4.87 -1.46", "Ge 2.07 0.69 -1.48", "Si -0.90 3.07 -1.54", "Ge -0.86 -2.14 -1.72", "Si -3.52 0.41 -1.74", "Si 2.01 -5.14 -1.75", "Si 2.01 5.93 -1.75", "Si 4.66 3.40 -1.75", "Ge -2.16 4.63 -2.89", "Ge 3.28 -0.92 -2.92", "Si -4.97 1.90 -2.92", "Si 0.60 -3.65 -2.97", "Ge -4.97 -3.65 -3.10", "Ge 0.55 1.89 -3.13", "Si -2.23 -0.88 -3.23", "Si 3.32 4.64 -3.23", "Si -0.78 -5.03 -4.30", "Ge 4.73 0.49 -4.31", "Ge -3.61 3.27 -4.38", "Si 1.91 -2.27 -4.41", "Si -3.57 -2.28 -4.48", "Si 1.96 3.26 -4.49", "Ge -0.85 0.50 -4.58", "Ge -2.17 -3.69 -5.75", "Ge 3.32 1.85 -5.80", "Si 0.61 -0.89 -5.85", "Si -2.25 1.91 -5.87", "Si 1.94 0.51 -7.20"]}, "run_times": ["r²SCAN relaxation in VASP (144 atoms): 4,425 s on 32 vCPUs (AMD EPYC).", "single points of a free atom or molecule in VASP, in several spin states (r²SCAN) (1 atoms): 32 s on 16 vCPUs (AMD EPYC).", "a leg of a r²SCAN trajectory in VASP, 5 runs (145 atoms): 3,603 to 10,300 s each on 32 vCPUs (AMD EPYC, Intel Xeon).", "single points in VASP (r²SCAN, r²SCAN+rVV10, PBEsol, RPBE), 3 runs (144 to 145 atoms): 438 to 1,728 s each on 32 vCPUs (AMD EPYC, Intel Xeon).", "single points of a free atom or molecule in VASP, in several spin states (r²SCAN, r²SCAN+rVV10, PBEsol, RPBE) (1 atoms): 54 s on 16 vCPUs (AMD EPYC).", "r²SCAN relaxation in VASP, after an impact (144 atoms): 3,291 s on 32 vCPUs (AMD EPYC).", "single point in VASP (r²SCAN), 2 runs (144 atoms): 538 to 846 s each on 32 vCPUs (AMD EPYC, Intel Xeon).", "r²SCAN single point in VASP, with Bader's charges by critic2 (144 atoms): 305 s on 32 vCPUs (AMD EPYC)."]}